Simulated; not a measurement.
{"formula": "Ba6Au5Ge", "space_group": "Cmmm", "property": "Bader charges", "method": {"name": "r²SCAN, with Bader's analysis of the density", "program": "our DFT code", "known_error": "In our tests on over 100 crystals, our DFT code's and VASP's mean charges of an element differed by 0.01 e in the median, and by about 0.3 e at most, in perchlorates, where our DFT code's match a calculation with all the electrons."}, "notes": ["A Bader charge is not an oxidation state: in a salt it's usually smaller, and in an alloy it also counts how the atoms share the space.", "Our own script averages the atoms' charges, and gives any maximum of the density on a bond between two like atoms of a non-metal or metalloid to those atoms.", "Electrons between the atoms, as in an electride, count as an atom's unless the density has a maximum there.", "The values leave out spin–orbit coupling."], "values": {"mean_charges_e": {"Ba": 1.24, "Au": -1.17, "Ge": -1.56}, "mean_basin_volumes_Å3": {"Ba": 27.6, "Au": 36.3, "Ge": 37.9}}, "structure": {"cell": {"a": 5.639, "b": 16.917, "c": 8.067}, "sites": [["Ba", "4k", 0, 0, 0.2521], ["Ba", "8n", 0, 0.3352, 0.2528], ["Au", "2b", 0.5, 0, 0], ["Au", "4i", 0, 0.1666, 0], ["Au", "4j", 0, 0.1688, 0.5], ["Ge", "2c", 0.5, 0, 0.5]], "relaxed_in": "r²SCAN", "starting_structure": "a guess, made by putting other elements into another crystal's structure, and relaxing or resizing it with learned potentials"}, "ground_state": {"method": "r²SCAN", "program": "our DFT code", "energy_above_hull_meV_per_atom": 42, "magnetic_order": "none"}, "run_times": {"this_property": ["Our DFT code, r²SCAN single point with Bader charges (12 atoms, 216 k-points): 64 s on 4 vCPUs (Intel Xeon)."]}}